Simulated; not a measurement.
{"film": "amorphous InGaZnO₄ (cooled at 3 K/ps)", "defect": "an oxygen vacancy", "series": "Oxygen vacancies in amorphous InGaZnO₄ (cooled at 3 K/ps), from site to site", "method": "Plane-wave PAW DFT in our DFT code, at the one k-point (¼, ¼, ¼) and at the film's own fixed lattice. r²SCAN found the structures, with the middle of a smooth cutoff at 330 eV in the searches and then at 540 eV. HSE06, DD-PBE0 and HISS are single points at those structures, at 510 eV. DD-PBE0 has 1/ε∞ = 0.275 of exact exchange, by the film's calculated ε∞, and HISS is a double range-separated hybrid. An even number of electrons was relaxed without spin, and then tested for a lower magnetic state in r²SCAN, but in the hybrids only at saddles with a narrow gap. \"HSE06, relaxed\" is no single point, but has each structure converged again in HSE06. At each charge DFT relaxed starting structures about the site, and for a full shell that stayed there a learned potential proposed more. The lowest form at the site was taken, which needn't be the lowest in the cell. Where hops were searched, it then settled, step by step, into any lower minimum that it reaches with its electrons kept, either over less than 0.2 eV or, if that minimum is no hop away, by a way no higher than its lowest hop. Values are for the settled form unless they say otherwise. A vacancy lies at that O site of the perfect film which is left over when all O are matched to those by the least movement, so it can move while trapped electrons stay on some of the same metals. An ionised one often settles at another site, and its main level then includes that move. Annealing, which wasn't done, would let an ionised one find lower sites and the glass close up further about it, and so raise its levels. A hop moves an O or H by over 1.5 Å to another site, or changes what an H is bonded to. It keeps any trapped electrons at every minimum and saddle on its way, and in r²SCAN has a barrier back of at least 0.15 eV. Its barrier is r²SCAN's highest saddle over the start, with no zero-point energy or correction for images. Where it has several, those within 0.1 eV of that one were tested too, and some lower ones, as where its prefactor is large. Its rate adds the waiting time over any of them that lengthens the wait by a quarter or more in some method. An untested one may still be the slowest. A rate is along that one way, and counts no time in any minimum but the start. A hop's end may fall further. A single hop may be undone, so these aren't the activation energies of diffusion. Climbing-image nudged elastic bands (NEBs) ran towards the likeliest neighbouring minima. A saddle was sought at each hump, and any that converged was relaxed down both sides, until saddles, or NEBs with no hump, joined the two ends, or a few rounds had run. The lowest hops found are given, with each sort of end in turn. Rates are from harmonic transition-state theory with quantum modes and no thermal expansion, times Skodje and Truhlar's tunnelling factor for a parabolic barrier. A prefactor is one saddle's rate divided by exp(−barrier/kT), so it includes the zero-point energy, which the barrier leaves out. Every method's rate has r²SCAN's prefactor, in which any other mode within 15 cm⁻¹ of zero counts as 15. The modes are the whole cell's, at the lower cutoff. Structures and charges are r²SCAN's. In, Ga and Zn count as bonded to O within 2.65, 2.35 and 2.5 Å, and to H within 2.45, 2.2 and 2.25. A bond to O is broken or made if it passes that by 0.15 Å on both sides. Coordinates are in Å from the O, the vacant site, the H or the middle of two H.", "film's_making": "The film is modelled by 8 cubic, periodic and stoichiometric cells of 168 atoms, with no surface and no hydrogen of their own. A learned potential cooled each from a melt, at 3 K/ps from 1,900 to 700 K, at no pressure. r²SCAN relaxed the cells to zero pressure, though a cube keeps a shear stress of about 1 GPa, and aged them: it put a vacancy (neutral, and +2) or a proton at each O, or a hydride beside each metal atom, relaxed, undid that and relaxed again, and kept any form that was over 0.04 eV lower with no O–O or metal–metal bond. A wider search can still find lower ones. A sputtered or ALD film isn't made so, and its structure may differ.", "known_errors": "At 34 sites r²SCAN's search was repeated with twice the effort and another seed. Of their 50 lowest barriers, 37 stayed within 0.05 eV. The rest moved by a median of 24%, and three several-fold, mostly as the defect began in another form. At the full cutoff and with opposite finite differences, 12 hops' r²SCAN prefactors moved by 0.08 of a decade (root mean square; 20%), but the harmonic approximation itself wasn't tested. Converged again in cells eight times as large, in r²SCAN at the lower cutoff, 61 barriers moved by 0.10 eV (root mean square; 12% of their mean), and most where the defect rearranges the film widely. Nine more had saddles whose filled level lay over r²SCAN's conduction edge or within 0.3 eV of it, and at least four of those ionised. Even with their electrons kept at the defect, the nine fell by 25% on average (17% in HSE06 at those structures), and two by over 75%. At the same structures, 31 r²SCAN barriers differed in VASP by 0.05 eV (root mean square; 6%). Against the RPA at the same structures, 36 barriers of defects with H were on average 12% lower in r²SCAN, and 7 to 8% in HSE06 and DD-PBE0, while HISS's scattered by 12%. For 24 of bare vacancies, the root mean square difference was 5% in HSE06 and DD-PBE0, 10% in r²SCAN and 14% in HISS. ", "lab_check": "We found no measured barrier or rate that is known to be this defect's, so these values are unchecked. Models of films' anneals and transistors' drift that were built on like calculations have missed their tests against measurements.", "cell": {"atoms": "In24 Ga24 Zn24 O96", "side_Å": 12.9, "film's_density_g/cm³": 5.88}, "site": "cell 7, site 81 (InGaZn2), an O that was chosen at random, apart from its cell's others", "charges": [{"charge": "+2", "start": {"vacant_O_site_in_the_perfect_film": {"its_metals_(and_how_many_O_each_has)": "Ga at 1.85 Å (4 O), Zn at 1.99 Å (4 O), Zn at 2.00 Å (4 O), In at 2.35 Å (5 O)", "Bader_charge_e": -1.3, "electron's_potential_energy_over_the_mean_at_O_eV": -0.25}}, "search": "11 relaxations at neighbouring places, 26 NEBs and 22 saddles", "hops": [{"hop": "the vacancy moves", "saddles_on_the_way": 1, "film's_change": {"furthest_move": "O by 2.15 Å", "move_over_0.5_Å": "6 O, 2 Zn and 2 Ga", "bonds_broken": "1 In–O, 3 Ga–O and 5 Zn–O", "bonds_made": "1 In–O, 3 Ga–O and 4 Zn–O"}, "saddle": {"its_unstable_mode_moves_most": "O", "moving_O's_metals": "Zn at 1.90 Å (3 O), Zn at 2.02 Å (4 O), In at 2.12 Å (5 O)", "atoms_within_3.5_Å_of_the_moving_O_xyz": "O 0.00 0.00 0.00; Zn -0.28 1.46 -1.19; Zn -1.88 -0.22 0.72; In 0.47 -2.06 0.03; Ga 2.31 -0.06 1.42; O -1.49 -2.11 0.91; O 2.56 -1.32 0.10; O -1.89 2.33 -0.70; O -2.15 1.38 1.85; O 1.86 1.54 2.16; O 0.67 1.52 -2.83", "imaginary_wavenumber_cm⁻¹": 64}, "end": {"metals_about_the_emptied_site": "Ga2Zn"}, "end_over_the_start_eV": {"r²SCAN": -0.78, "HSE06": -0.88, "DD-PBE0": -0.9, "HISS": -1.01, "HSE06, relaxed": -0.87}, "barrier_eV": {"r²SCAN": 0.76, "HSE06": 0.8, "DD-PBE0": 0.82, "HISS": 0.88, "HSE06, relaxed": 0.81}, "barrier's_range_across_methods": {"eV": 0.12, "percent_of_their_mean": 15}, "zero-point_change_eV": 0.02, "rates": {"100 °C": {"prefactor_THz": 0.82, "log10_of_the_rate_per_second": {"r²SCAN": 1.7, "HSE06": 1.1, "DD-PBE0": 0.9, "HISS": 0.0, "HSE06, relaxed": 1.0}, "range_in_decades": 1.6}, "250 °C": {"prefactor_THz": 0.89, "log10_of_the_rate_per_second": {"r²SCAN": 4.6, "HSE06": 4.2, "DD-PBE0": 4.1, "HISS": 3.5, "HSE06, relaxed": 4.2}, "range_in_decades": 1.2}, "400 °C": {"prefactor_THz": 0.92, "log10_of_the_rate_per_second": {"r²SCAN": 6.3, "HSE06": 6.0, "DD-PBE0": 5.9, "HISS": 5.4, "HSE06, relaxed": 5.9}, "range_in_decades": 0.9}}}, {"hop": "the vacancy moves", "saddles_on_the_way": 3, "at_the_highest": "a rearrangement on the way", "film's_change": {"furthest_move": "O by 1.84 Å", "move_over_0.5_Å": "9 O, 3 Ga, 5 Zn and 1 In", "bonds_broken": "1 In–O, 4 Ga–O and 4 Zn–O", "bonds_made": "2 In–O, 6 Ga–O and 3 Zn–O"}, "saddle": {"its_unstable_mode_moves_most": "Ga", "moving_O's_metals": "Ga at 1.82 Å (4 O), In at 2.16 Å (7 O), Ga at 2.23 Å (5 O)", "atoms_within_3.5_Å_of_the_moving_O_xyz": "O 0.00 0.00 0.00; Ga -0.28 -1.21 -1.33; In 0.20 1.13 1.83; Ga 2.18 -0.50 0.01; O 1.60 -0.74 -1.81; Ga -0.53 2.19 -1.16; O 2.26 1.06 1.01; O -0.82 2.58 0.57; O 1.81 -2.04 1.13; O -0.34 -0.78 2.93; O 1.12 2.12 -1.93; Ga 0.25 -2.31 2.08; O -1.89 -1.15 -2.24; O -0.90 -3.13 0.99; O 0.00 -2.98 -1.69"}, "end": {"metals_about_the_emptied_site": "InZn2"}, "end_over_the_start_eV": {"r²SCAN": -0.23, "HSE06": -0.28, "DD-PBE0": -0.31, "HISS": -0.42, "HSE06, relaxed": -0.26}, "barrier_eV": {"r²SCAN": 1.44, "HSE06": 1.51, "DD-PBE0": 1.53, "HISS": 1.67, "HSE06, relaxed": 1.53}, "barrier's_range_across_methods": {"eV": 0.23, "percent_of_their_mean": 15}, "notes": ["It has no rates, as the start or the saddle has another imaginary mode, or the saddle none."]}, {"hop": "the vacancy moves", "saddles_on_the_way": 3, "film's_change": {"furthest_move": "O by 3.52 Å", "move_over_0.5_Å": "11 O, 4 Ga, 1 Zn and 1 In", "bonds_broken": "3 In–O, 6 Ga–O and 4 Zn–O", "bonds_made": "3 In–O, 4 Ga–O and 5 Zn–O"}, "saddle": {"its_unstable_mode_moves_most": "O", "moving_O's_metals": "Ga at 1.73 Å (3 O), Zn at 1.90 Å (4 O)", "atoms_within_3.5_Å_of_the_moving_O_xyz": "O 0.00 0.00 0.00; Ga 0.90 -1.11 -0.97; Zn -0.10 0.35 1.86; O -2.12 0.29 1.88; O -2.03 1.74 -1.02; O 1.23 -0.40 -2.61; In -2.96 0.14 -0.02; O 0.51 -1.42 2.56; O 0.17 2.98 0.71; O 1.86 -2.48 -0.19; Zn 1.92 2.66 0.17; Ga -1.48 3.14 -0.05", "imaginary_wavenumber_cm⁻¹": 112}, "end": {"metals_about_the_emptied_site": "InGa2"}, "end_over_the_start_eV": {"r²SCAN": 0.58, "HSE06": 0.51, "DD-PBE0": 0.49, "HISS": 0.38, "HSE06, relaxed": 0.51}, "barrier_eV": {"r²SCAN": 1.55, "HSE06": 1.53, "DD-PBE0": 1.52, "HISS": 1.48, "HSE06, relaxed": 1.54}, "barrier's_range_across_methods": {"eV": 0.07, "percent_of_their_mean": 4}, "zero-point_change_eV": 0.06, "rates": {"100 °C": {"prefactor_THz": 0.87, "log10_of_the_rate_per_second": {"r²SCAN": -9.0, "HSE06": -8.8, "DD-PBE0": -8.6, "HISS": -8.1, "HSE06, relaxed": -8.9}, "range_in_decades": 0.9}, "250 °C": {"prefactor_THz": 1.3, "log10_of_the_rate_per_second": {"r²SCAN": -2.8, "HSE06": -2.7, "DD-PBE0": -2.6, "HISS": -2.2, "HSE06, relaxed": -2.7}, "range_in_decades": 0.6}, "400 °C": {"prefactor_THz": 1.6, "log10_of_the_rate_per_second": {"r²SCAN": 0.6, "HSE06": 0.7, "DD-PBE0": 0.8, "HISS": 1.1, "HSE06, relaxed": 0.7}, "range_in_decades": 0.5}}}]}, {"charge": "0", "start": {"vacant_O_site_in_the_perfect_film": {"its_metals_(and_how_many_O_each_has)": "Ga at 1.85 Å (4 O), Zn at 1.99 Å (4 O), Zn at 2.00 Å (4 O), In at 2.35 Å (5 O)", "Bader_charge_e": -1.3, "electron's_potential_energy_over_the_mean_at_O_eV": -0.25}, "trapped_electrons": {"of_the_highest_filled_level": "Ga with 2 O has 27% (and gains 0.90 e), Zn with 3 O has 14% (and gains 0.26 e)", "closest_of_those_metals": "Ga–Zn at 2.49 Å, against 3.22 in the perfect film"}}, "search": "12 relaxations at neighbouring places, 21 NEBs and 20 saddles", "ionising": "It can give electrons to the conduction band. In r²SCAN the lowest such way found has its top 0.44 eV over the start. That is only an upper bound, and has no rate, since the band lies well over its true edge at this k-point. That way is lower than any hop that was found at this charge, so in r²SCAN it would probably ionise first.", "hops": [{"hop": "the vacancy moves", "saddles_on_the_way": 2, "film's_change": {"furthest_move": "O by 3.40 Å", "move_over_0.5_Å": "2 O, 1 Ga and 1 Zn", "bonds_broken": "1 Ga–O and 1 Zn–O", "bonds_made": "2 Ga–O and 2 Zn–O"}, "saddle": {"its_unstable_mode_moves_most": "O", "moving_O's_metals": "Zn at 2.01 Å (4 O), In at 2.05 Å (4 O), Zn at 2.12 Å (4 O)", "atoms_within_3.5_Å_of_the_moving_O_xyz": "O 0.00 0.00 0.00; Zn -0.05 1.82 -0.86; In 0.18 -1.92 0.69; Zn -2.00 0.16 0.70; Ga 1.91 0.63 1.28; O 1.39 2.15 0.43; Ga -1.59 -1.09 -1.96; O -1.73 -1.65 1.43; O -0.49 -2.63 -1.35; O -1.78 2.62 -0.51; O -2.15 1.69 1.98; O 0.61 2.04 -2.65", "imaginary_wavenumber_cm⁻¹": 363}, "end": {"trapped_electrons": {"of_the_highest_filled_level": "Ga with 3 O has 18% (and gains 0.58 e), In with 4 O has 16% (and gains 0.55 e)", "closest_of_those_metals": "Ga–In at 2.67 Å, against 3.32 in the perfect film"}, "metals_about_the_emptied_site": "InGa"}, "end_over_the_start_eV": {"r²SCAN": -1.53, "HSE06": -1.53, "DD-PBE0": -1.53, "HISS": -1.58, "HSE06, relaxed": -1.52}, "barrier_eV": {"r²SCAN": 1.56, "HSE06": 1.81, "DD-PBE0": 1.93, "HISS": 2.26, "HSE06, relaxed": 1.81}, "barrier's_range_across_methods": {"eV": 0.69, "percent_of_their_mean": 37}, "zero-point_change_eV": -0.08, "rates": {"100 °C": {"prefactor_THz": 400.0, "log10_of_the_rate_per_second": {"HSE06": -9.8, "DD-PBE0": -11.5, "HISS": -15.9, "HSE06, relaxed": -9.9}, "range_in_decades": 6.1}, "250 °C": {"prefactor_THz": 290.0, "log10_of_the_rate_per_second": {"HSE06": -3.0, "DD-PBE0": -4.2, "HISS": -7.3, "HSE06, relaxed": -3.0}, "range_in_decades": 4.3}, "400 °C": {"prefactor_THz": 260.0, "log10_of_the_rate_per_second": {"HSE06": 0.9, "DD-PBE0": -0.1, "HISS": -2.5, "HSE06, relaxed": 0.9}, "range_in_decades": 3.4}}, "notes": ["At the saddle, in r²SCAN, the highest filled level lies over the conduction edge or within 0.3 eV of it, so in a larger cell the band may take its electrons.", "At the saddle, in DD-PBE0 and HISS, two electrons are unpaired, though the structure was found without spin."]}]}], "note_on_the_runs": "A run of rough relaxations has up to four, with the time of all and the steps of the longest.", "run_times": ["rough r²SCAN relaxations of a search, in our DFT code, 6 runs (167 atoms): 251 to 480 s each on 8 vCPUs (AMD EPYC).", "rough r²SCAN bands, with their saddles and descents, in our DFT code, 47 runs (167 atoms): 94 to 1,460 s each on 8 vCPUs (AMD EPYC, Intel Xeon).", "r²SCAN saddle search and single point, in our DFT code, 5 runs (167 atoms): 239 to 488 s each on 8 vCPUs (AMD EPYC).", "single points in HSE06, DD-PBE0, HISS, with the search for lower states, in our DFT code, 8 runs (167 atoms): 36 to 258 s each on one H200.", "HSE06 saddle search and single point, in our DFT code, 4 runs (167 atoms): 28 to 33 s each on one H200.", "r²SCAN relaxation and single point, in our DFT code, 4 runs (167 atoms): 229 to 322 s each on 8 vCPUs (AMD EPYC, Intel Xeon).", "HSE06 relaxation and single point, in our DFT code, 4 runs (167 atoms): 20 to 43 s each on one H200.", "the whole cell's rough r²SCAN force constants, by finite differences, in our DFT code, 5 runs (167 atoms): 161 to 217 s each on one H200.", "the whole cell's rough r²SCAN force constants, by finite differences, in our DFT code (167 atoms): 174 s on one H100.", "single points in r²SCAN, HSE06, DD-PBE0, HISS, with the search for lower states, in our DFT code, 2 runs (167 atoms): 40 to 61 s each on one H100."]}